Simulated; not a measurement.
{"reaction": "Ru(C2H5)Cp(CO)2 + Si(OH)4 → Ru(OSi(OH)3)(C2H5)(CO)2 + CpH", "site": "Si(OH)4 stands for a silanol, in a model with no Si–H. The surface is silica.", "what": "Exchange. It breaks Ru–C and H–O, and makes Ru–O and H–C.", "abbreviations": {"CpH": "cyclopentadiene, C5H6", "Cp": "cyclopentadienyl, C5H5"}, "about": "In area-selective deposition, unwanted growth often starts at a few sites or flaws of the surface that should stay bare. This is one first reaction at such a site, of a precursor, a fragment of one, an inhibitor, a co-reactant or a by-product. The second reactant is a small molecule that stands for one site of a surface, and its other groups only cap the bonds that would go on into the solid. It's free in the gas, so it lacks the solid's stiffness, crowding and neighbouring sites, and a cap that bends round and binds can set a value or a trend. Each molecule is taken as a monomer, though some dimerise, as many of Al's do. The entropies and rates are those of two free molecules, so they don't give a chance of sticking to a surface. The reaction was listed by rule, so the same pair may react faster in another way, and its molecules may never have been made. A complex may be held by a cap, and needn't be the lowest. Formulas show which atoms were joined at the start, and no multiple bonds.", "method": {"program": "PySCF 2.15.1, in Gaussian basis sets with density fitting. Elements beyond Kr have scalar-relativistic core potentials, and lighter ones no relativity.", "search": "The learned potential OrbMol-v2 searched each molecule's shapes, conformers and spins. It sought the path from random guesses with the bonds half made, and by drawing the free molecules together, and followed each saddle down on both sides. Isomers of one complex are taken to interconvert freely.", "structures": "The lowest few forms of each molecule and the lowest path's saddles were relaxed in ωB97X-D3(BJ), in def2-TZVP with def2-SVP on C and H. So were that path's intermediates, and the reactants' complex and the deepest one where the potential binds them by over 34 kJ/mol, in one whole spin. That functional also gave the harmonic vibrations (by finite differences), the dipoles, the Mayer bond orders and the Hirshfeld charges, whose free atoms are spherical, spin-restricted Hartree–Fock ones. A structure that is marked as repeated is ωB97X-V's instead, as are its vibrations.", "energies": "Single points on those structures in def2-TZVPD, with no counterpoise correction. ωB97M-V is the main method, and each molecule has the spin that is lowest in it. Open shells are unrestricted, and so is a singlet saddle, pair's complex or molecule with a partly filled d shell, where ωB97X-D3(BJ) finds that lower. Those states were tested for stability only in that functional, from which the others start. The d⁰ molecules of Cr, Ru and Os were tested too, unless a doubt says otherwise, but are taken as open shells only where all four functionals prefer that by 8 kJ/mol or more, since exact exchange favours it. Other singlet molecules are restricted and untested. r²SCAN has no exact exchange, and usually puts barriers too low. Spin–orbit coupling is left out, but for the levels of free O, OH and halogen atoms, which are from separate first-order PBE0 runs in our DFT code.", "thermal_terms": "Ideal gases at 1 bar, of rigid rotors with unscaled harmonic vibrations, each in one conformer. The entropy of modes under about 100 cm⁻¹ is damped by Grimme's formula. All the methods share these terms.", "rates": "Transition-state theory from the free reactants over each saddle, with Eckart's tunnelling. That is in series with their meeting, as hard spheres 5 Å across, and with the products' parting, by detailed balance with such a meeting (or for a single product, with its falling apart at kT/h). They're forward rates, in the limit of high pressure, with any complex in a steady state. An error of 10 kJ/mol changes one eightfold at 300 °C. The shared entropies' error can be tenfold too, and isn't in the spread."}, "known_errors": ["Against measurements on small molecules, ωB97M-V missed three of our five marks. Its reaction enthalpies are off by 7 kJ/mol on average (8%) in 27 cases with no transition metal, which passed, and by 20 (24%) in 14 with one, which missed. Its 16 rates of abstraction are off threefold on average, which passed. Its 12 other rates are off twentyfold, and their changes between like cases by 106%, which missed. The worst are its only two of transition metals: Ti(NMe2)4 with NH3 is ten million times too slow, for no known reason, and Fe(CO)4 with H2, which changes spin, 20,000 times too fast. Its 20 activation energies are off by 7 kJ/mol (42%), which missed. In that order CCSD(T), which lacks that Ti case, is off by 6%, 16%, elevenfold, eightfold and 21%. Four more cases have no calculated rate. Nearly all the rates are of silanes and germanes, and none is of Mo, W, Ru, Rh or Ir, nor of an exchange between centres, a silylation, an addition to an oxo or a transfer of O.", "In 47 random cases with a rate, most of them small, a separate search from other random starts gave one over ten times higher in 1 (2%), by 300,000 times, and over ten times lower in 2.", "DFT refines only the potential's lowest saddle for a stage, unless that fails. ", "No site's model was checked against a measurement on a surface. So a small difference between two sites may be chance."], "molecules": {"Ru(C2H5)Cp(CO)2": {"spin": "singlet", "reacting_bonds": ["Ru–C 2.25 Å, order 0.38; summed over that group's 5 donor atoms, 1.82"], "charges_e": ["Ru +0.33"], "dipole_D": 2.94, "symmetry_number": 1}, "Si(OH)4": {"spin": "singlet", "reacting_bonds": ["H–O 0.96 Å, order 0.94"], "dipole_D": 0.01, "symmetry_number": 2}, "Ru(OSi(OH)3)(C2H5)(CO)2": {"repeated": "So it was repeated in ωB97X-V, which gave any structure and vibrations here. ", "spin": "singlet", "reacting_bonds": ["Ru–O 2.05 Å, order 0.49"], "charges_e": ["Ru +0.42"], "dipole_D": 2.37, "symmetry_number": 1}, "CpH": {"spin": "singlet", "reacting_bonds": ["H–C 1.11 Å, order 0.92"], "dipole_D": 0.49, "symmetry_number": 2}}, "reaction_enthalpy_at_298_K_kJ_mol": {"ωB97M-V": 131.3, "PW6B95-D3(BJ)": 126.9, "PBE0-D3(BJ)": 129.1, "r²SCAN-D4": 108.0, "range": "23.3 kJ/mol, 19% of their mean size", "signs": "agree"}, "of_which_zero_point_kJ_mol": -1.9, "reaction_entropy_at_298_K_J_mol_K": -1.0, "ωB97M-V_reaction_free_energy_at_1_bar_kJ_mol": {"100 °C": 132.0, "200 °C": 132.9, "300 °C": 133.9, "400 °C": 135.0}, "paths": [{"whole_spin": "singlet", "tries": 348, "path": "The lowest found. A lower one may exist.", "stages": [{"saddle_between": "the reactants' complex and the products' complex, by descents on the potential, whose saddle is like this one", "imaginary_mode_cm-1": "1382i", "enthalpy_over_the_free_reactants_at_298_K_kJ_mol": {"ωB97M-V": 118.6, "PW6B95-D3(BJ)": 117.0, "PBE0-D3(BJ)": 107.0, "r²SCAN-D4": 84.9, "range": "33.7 kJ/mol, 32% of their mean size", "signs": "agree"}, "of_which_zero_point_kJ_mol": -7.2, "entropy_at_298_K_J_mol_K": -205.5, "parting": ["Ru–C 2.57 Å, order 0.29; summed over that group's 5 donor atoms, 0.59", "H–O 1.23 Å, order 0.39"], "forming": ["Ru–O 2.15 Å, order 0.35", "H–C 1.41 Å, order 0.48"], "other_bonds_between_the_two": ["Ru–O 2.23 Å, order 0.28"], "charge_on_the_first_reactants_atoms_e": 0.05, "structure_Å": "Ru 0.00 0.00 0.00; C 0.03 1.35 -1.60; H 0.99 1.20 -2.11; H -0.78 1.03 -2.28; C -0.14 2.85 -1.32; H -1.11 3.07 -0.84; H -0.10 3.44 -2.25; H 0.65 3.23 -0.65; C -0.44 -1.80 1.78; H -1.10 -1.20 2.40; C -0.82 -3.01 1.08; H -1.85 -3.36 0.93; C 0.32 -3.66 0.66; H 0.36 -4.58 0.08; C 1.48 -2.86 1.04; H 2.49 -3.26 1.14; C 0.96 -1.76 1.82; H 1.57 -1.07 2.40; C 1.20 1.07 0.89; O 1.97 1.73 1.42; C -1.41 0.92 0.77; O -2.30 1.47 1.23; O -1.13 -1.35 -1.37; H -1.43 -2.08 -0.80; Si 0.31 -1.78 -2.16; O 0.40 -1.04 -3.60; H 0.47 -0.08 -3.61; O 0.33 -3.38 -2.45; H 0.39 -3.64 -3.37; O 1.38 -1.28 -1.04; H 1.56 -2.10 -0.14"}], "lowest_complexes_found": [{"what": "the reactants' complex", "enthalpy_over_the_free_reactants_at_298_K_kJ_mol": {"ωB97M-V": -26.5, "PW6B95-D3(BJ)": -26.0, "PBE0-D3(BJ)": -26.7, "r²SCAN-D4": -26.6, "range": "0.7 kJ/mol, 3% of their mean size", "signs": "agree"}, "entropy_at_298_K_J_mol_K": -169.1, "parting": ["Ru–C 2.23 Å, order 0.40; summed over that group's 5 donor atoms, 1.92", "H–O 0.97 Å, order 0.90"], "forming": ["Ru–O 3.58 Å, order 0.00", "H–C 2.84 Å, order 0.02"], "charge_on_the_first_reactants_atoms_e": 0.06}]}], "rates": {"°C": [100, 200, 300, 400], "log10_rate_constant_cm3_per_molecule_and_s": {"ωB97M-V": [-33.8, -30.2, -27.8, -26.1], "PW6B95-D3(BJ)": [-33.6, -30.0, -27.6, -26.0], "PBE0-D3(BJ)": [-32.2, -28.9, -26.7, -25.2], "r²SCAN-D4": [-29.1, -26.5, -24.7, -23.5], "range": [4.7, 3.7, 3.1, 2.6]}, "ωB97M-V_log10_chance_per_collision": [-24.2, -20.7, -18.3, -16.6], "ωB97M-V_limited_at_300_°C_by": "a saddle", "ωB97M-V_tunnelling_factor_at_the_highest_saddle": [1.0, 1.0, 1.0, 1.0]}, "doubts": ["Some of these results are doubtful; see the notes after them."], "notes_on_the_results": {"doubts": ["In the product the new group has bent back and binds the metal again (Ru–O 2.19 Å, order 0.25), which lowers its enthalpy and entropy. A surface may not allow that, unless it's by a neighbouring group of the site itself.", "The highest saddle is also held by another of the model's groups (Ru–O 2.23 Å, order 0.28). Unless that is a neighbouring group of the site itself, a surface may not offer it, so the saddle may lie too low.", "On the potential the singlet saddle's descent towards the reactants stops in a strained form, about 88 kJ/mol over them. The way between the two wasn't sought, so the barrier may be higher."]}, "run_times": ["search over shapes, conformers and spins, with the learned potential OrbMol-v2, 4 runs (9 to 22 atoms): 20 to 219 s each on 4 vCPUs (AMD EPYC, Intel Xeon).", "ωB97X-D3(BJ) relaxations and vibrations, and single points in four functionals, in PySCF, 2 runs (9 to 22 atoms): 128 to 4,046 s each on 8 vCPUs (AMD EPYC).", "ωB97X-D3(BJ) relaxations and vibrations, and single points in four functionals, in PySCF (20 atoms): 3,348 s on 16 vCPUs (AMD EPYC).", "ωB97X-D3(BJ) relaxations and vibrations, and single points in four functionals, in PySCF (11 atoms): 154 s on 4 vCPUs (AMD EPYC).", "search for a reaction's path, with the learned potential OrbMol-v2, 3 runs (31 atoms): 1,143 to 2,419 s each on 16 vCPUs (AMD EPYC, Intel Xeon).", "ωB97X-D3(BJ) saddle search and vibrations, and single points in four functionals, in PySCF (31 atoms): 3,043 s on 32 vCPUs (AMD EPYC).", "ωB97X-D3(BJ) relaxation of a complex, its vibrations, and single points in four functionals, in PySCF (31 atoms): 4,319 s on 32 vCPUs (AMD EPYC).", "ωB97X-V relaxations and vibrations, and single points in four functionals, in PySCF (20 atoms): 2,930 s on 32 vCPUs (AMD EPYC)."]}